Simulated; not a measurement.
{"reaction": "Ir(cod)Cp + N2H4 → Ir(NH2NH)(cod) + CpH", "what": "Protolysis in the gas: the NH2NH of N2H4 takes the place of Cp on Ir, and that leaves with its H.", "abbreviations": {"cod": "1,5-cyclooctadiene, C8H12", "CpH": "cyclopentadiene, C5H6", "Cp": "cyclopentadienyl, C5H5"}, "about": "One reaction of two uncharged molecules in the gas. The first is a precursor for atomic layer or chemical vapour deposition, a fragment of one or the product of its earlier exchanges, and the other a co-reactant, etchant, by-product or radical that it may meet. Such reactions run where doses overlap, and are only analogues of those on a surface. The reaction was listed by rule, so the same pair may react faster in another way, and its molecules may never have been made. Each is taken as a monomer, though some, such as BH3 and many of Al's, dimerise. Formulas show which atoms are joined, and no multiple bonds.", "method": {"program": "PySCF 2.15.1, in Gaussian basis sets with density fitting. Elements beyond Kr have scalar-relativistic core potentials, and lighter ones no relativity.", "search": "The learned potential OrbMol-v2 searched each molecule's shapes, conformers and spins. It sought the path from random guesses with the bonds half made, and by drawing the free molecules together, and followed each saddle down on both sides. Isomers of one complex are taken to interconvert freely.", "structures": "The lowest few forms of each molecule and the lowest path's saddles were relaxed in ωB97X-D3(BJ), in def2-TZVP with def2-SVP on C and H. So were that path's intermediates, and the reactants' complex and the deepest one where the potential binds them by over 34 kJ/mol, in one whole spin. That functional also gave the harmonic vibrations (by finite differences), the dipoles, the Mayer bond orders and the Hirshfeld charges, whose free atoms are spherical, spin-restricted Hartree–Fock ones.", "energies": "Single points on those structures in def2-TZVPD, with no counterpoise correction. ωB97M-V is the main method, and each molecule has the spin that is lowest in it. Open shells are unrestricted, and so is a singlet saddle, pair's complex or molecule with a partly filled d shell, where ωB97X-D3(BJ) finds that lower. Those states were tested for stability only in that functional, from which the others start. The d⁰ molecules of Cr, Ru and Os were tested too, unless a doubt says otherwise, but are taken as open shells only where all four functionals prefer that by 8 kJ/mol or more, since exact exchange favours it. Other singlet molecules are restricted and untested. r²SCAN has no exact exchange, and usually puts barriers too low. Spin–orbit coupling is left out, but for the levels of free O, OH and halogen atoms, which are from separate first-order PBE0 runs in our DFT code.", "thermal_terms": "Ideal gases at 1 bar, of rigid rotors with unscaled harmonic vibrations, each in one conformer. The entropy of modes under about 100 cm⁻¹ is damped by Grimme's formula. All the methods share these terms.", "rates": "Transition-state theory from the free reactants over each saddle, with Eckart's tunnelling. That is in series with their meeting, as hard spheres 5 Å across, and with the products' parting, by detailed balance with such a meeting (or for a single product, with its falling apart at kT/h). They're forward rates, in the limit of high pressure, with any complex in a steady state. An error of 10 kJ/mol changes one eightfold at 300 °C. The shared entropies' error can be tenfold too, and isn't in the spread."}, "known_errors": ["Against measurements on small molecules, ωB97M-V missed three of our five marks. Its reaction enthalpies are off by 7 kJ/mol on average (8%) in 27 cases with no transition metal, which passed, and by 20 (24%) in 14 with one, which missed. Its 16 rates of abstraction are off threefold on average, which passed. Its 12 other rates are off twentyfold, and their changes between like cases by 106%, which missed. The worst are its only two of transition metals: Ti(NMe2)4 with NH3 is ten million times too slow, for no known reason, and Fe(CO)4 with H2, which changes spin, 20,000 times too fast. Its 20 activation energies are off by 7 kJ/mol (42%), which missed. In that order CCSD(T), which lacks that Ti case, is off by 6%, 16%, elevenfold, eightfold and 21%. Four more cases have no calculated rate. Nearly all the rates are of silanes and germanes, and none is of Mo, W, Ru, Rh or Ir, nor of an exchange between centres, a silylation, an addition to an oxo or a transfer of O.", "In 47 random cases with a rate, most of them small, a separate search from other random starts gave one over ten times higher in 1 (2%), by 300,000 times, and over ten times lower in 2.", "DFT refines only the potential's lowest saddle for a stage, unless that fails. "], "molecules": {"Ir(cod)Cp": {"spin": "singlet", "reacting_bonds": ["Ir–C 2.19 Å, order 0.47; summed over that group's 5 donor atoms, 1.99"], "charges_e": ["Ir +0.19"], "dipole_D": 0.89, "symmetry_number": 1}, "N2H4": {"spin": "singlet", "reacting_bonds": ["H–N 1.02 Å, order 0.99"], "dipole_D": 2.04, "symmetry_number": 2}, "Ir(NH2NH)(cod)": {"spin": "singlet", "reacting_bonds": ["Ir–N 2.01 Å, order 0.77; summed over that group's 2 donor atoms, 1.26"], "charges_e": ["Ir +0.14"], "dipole_D": 2.69, "symmetry_number": 1}, "CpH": {"spin": "singlet", "reacting_bonds": ["H–C 1.11 Å, order 0.92"], "dipole_D": 0.49, "symmetry_number": 2}}, "reaction_enthalpy_at_298_K_kJ_mol": {"ωB97M-V": 149.6, "PW6B95-D3(BJ)": 144.8, "PBE0-D3(BJ)": 143.9, "r²SCAN-D4": 125.4, "range": "24.2 kJ/mol, 17% of their mean size", "signs": "agree"}, "of_which_zero_point_kJ_mol": -4.5, "reaction_entropy_at_298_K_J_mol_K": 11.5, "ωB97M-V_reaction_free_energy_at_1_bar_kJ_mol": {"100 °C": 145.1, "200 °C": 143.6, "300 °C": 142.1, "400 °C": 140.5}, "paths": [{"whole_spin": "singlet", "tries": 216, "path": "The lowest found. A lower one may exist.", "stages": [{"saddle_between": "the reactants' complex and the products' complex, by descents on the potential, whose saddle is like this one", "imaginary_mode_cm-1": "569i", "enthalpy_over_the_free_reactants_at_298_K_kJ_mol": {"ωB97M-V": 136.5, "PW6B95-D3(BJ)": 129.5, "PBE0-D3(BJ)": 114.6, "r²SCAN-D4": 86.0, "range": "50.5 kJ/mol, 43% of their mean size", "signs": "agree"}, "of_which_zero_point_kJ_mol": -5.1, "entropy_at_298_K_J_mol_K": -180.4, "parting": ["Ir–C 2.28 Å, order 0.43; summed over that group's 5 donor atoms, 0.92", "H–N 1.61 Å, order 0.18"], "forming": ["Ir–N 2.05 Å, order 0.67; summed over that group's 2 donor atoms, 0.74", "H–C 1.21 Å, order 0.69"], "charge_on_the_first_reactants_atoms_e": 0.08, "structure_Å": "Ir 0.00 0.00 0.00; C -1.66 -1.10 -0.66; H -1.89 -1.93 0.02; C -0.57 -1.30 -1.56; H -0.02 -2.24 -1.45; C -0.52 -0.69 -2.95; H -1.55 -0.56 -3.33; H -0.04 -1.40 -3.64; C 0.24 0.64 -2.96; H -0.08 1.28 -3.79; H 1.31 0.44 -3.12; C 0.13 1.38 -1.64; H 0.95 2.08 -1.47; C -1.08 1.61 -0.94; H -1.10 2.47 -0.26; C -2.44 1.18 -1.47; H -2.43 1.19 -2.57; H -3.20 1.92 -1.17; C -2.86 -0.21 -0.95; H -3.56 -0.70 -1.65; H -3.41 -0.08 0.00; C 2.24 0.67 0.75; H 2.84 0.65 -0.16; C 1.23 1.60 1.04; H 1.02 2.51 0.48; C 0.90 1.47 2.47; H 0.13 2.05 2.98; C 1.71 0.53 3.02; H 1.70 0.20 4.06; C 2.53 -0.11 1.97; H 3.56 -0.43 2.17; N 0.44 -1.61 1.20; H 1.85 -1.08 1.76; H 0.46 -2.51 0.72; N -0.49 -1.78 2.28; H -0.21 -1.11 3.00; H -1.42 -1.48 1.99"}], "lowest_complexes_found": [{"what": "the products' complex", "enthalpy_over_the_free_reactants_at_298_K_kJ_mol": {"ωB97M-V": 81.7, "PW6B95-D3(BJ)": 87.8, "PBE0-D3(BJ)": 66.8, "r²SCAN-D4": 44.3, "range": "43.5 kJ/mol, 62% of their mean size", "signs": "agree"}, "entropy_at_298_K_J_mol_K": -197.2, "parting": ["Ir–C 2.14 Å, order 0.68; summed over that group's 5 donor atoms, 1.43", "H–N 4.22 Å, order 0.00"], "forming": ["Ir–N 2.05 Å, order 0.65; summed over that group's 2 donor atoms, 1.29", "H–C 1.10 Å, order 0.92"], "charge_on_the_first_reactants_atoms_e": -0.06}]}], "rates": {"°C": [100, 200, 300, 400], "log10_rate_constant_cm3_per_molecule_and_s": {"ωB97M-V": [-34.9, -30.7, -27.9, -25.9], "PW6B95-D3(BJ)": [-34.0, -29.9, -27.3, -25.4], "PBE0-D3(BJ)": [-31.9, -28.3, -25.9, -24.2], "r²SCAN-D4": [-27.9, -25.1, -23.3, -22.0], "range": [7.0, 5.6, 4.6, 3.9]}, "ωB97M-V_log10_chance_per_collision": [-25.6, -21.4, -18.6, -16.7], "ωB97M-V_limited_at_300_°C_by": "a saddle", "ωB97M-V_tunnelling_factor_at_the_highest_saddle": [1.0, 1.0, 1.0, 1.0]}, "run_times": ["search over shapes, conformers and spins, with the learned potential OrbMol-v2, 2 runs (26 to 31 atoms): 113 to 260 s each on 16 vCPUs (AMD EPYC, Intel Xeon).", "ωB97X-D3(BJ) relaxations and vibrations, and single points in four functionals, in PySCF (31 atoms): 3,914 s on 16 vCPUs (AMD EPYC).", "search over shapes, conformers and spins, with the learned potential OrbMol-v2, 2 runs (6 to 11 atoms): 16 to 20 s each on 4 vCPUs (AMD EPYC).", "ωB97X-D3(BJ) relaxations and vibrations, and single points in four functionals, in PySCF, 2 runs (6 to 11 atoms): 35 to 154 s each on 4 vCPUs (AMD EPYC).", "ωB97X-D3(BJ) relaxations and vibrations, and single points in four functionals, in PySCF (26 atoms): 4,569 s on 8 vCPUs (AMD EPYC).", "search for a reaction's path, with the learned potential OrbMol-v2, 2 runs (37 atoms): 2,161 to 3,299 s each on 16 vCPUs (AMD EPYC, Intel Xeon).", "ωB97X-D3(BJ) saddle search and vibrations, and single points in four functionals, in PySCF (37 atoms): 7,396 s on 16 vCPUs (Intel Xeon).", "ωB97X-D3(BJ) relaxation of a complex, its vibrations, and single points in four functionals, in PySCF (37 atoms): 8,926 s on 16 vCPUs (Intel Xeon)."]}